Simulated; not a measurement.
{"formula": "Zr10GeSb6", "space_group": "P-31m", "property": "orbital make-up of the electronic states", "method": {"name": "r²SCAN, with Löwdin's projections of the states", "program": "our DFT code", "known_error": "In our tests on 61 crystals, our DFT code and VASP agreed within 0.05 eV on a centre and 1 point on a share nine times in ten, but another choice of orbitals often changes a share by 10 to 60% of itself, and typically moves a centre by 0.1 eV, or by 0.3 for an early metal's d and 0.7 for a metal's p."}, "notes": ["Our DFT code projects the states on free atoms' orbitals, made orthogonal by Löwdin's method, and our own script averages over energy, so counts and shares are approximate.", "A shell's centre is the mean energy of the middle 80% of its filled states, over all its element's atoms, and its marks are the means around their 10% and 90% points. Its count includes its share of the bonds, so a formally empty shell has one too.", "Energies are from the Fermi level, and states are counted down to −17 eV. A shell may have gaps between its marks, so its centre is a mean and needn't be a level. Weight in a distant band can pull a mark far out, and the centre too.", "Densities of states are of both spins, and are converged to about 5%, except beside narrow peaks and in dips. Those at the Fermi level are averaged over about 0.1 eV, so beside a steep edge they take in its tail.", "The rest of the states lies in shells that aren't named, such as most elements' outer s, or in no orbital, as between the atoms. Most metals' empty p shells aren't projected on, so their neighbours' counts and shares take in part of that weight.", "These states are calculated without spin–orbit coupling, which would split Sb 5p."], "structure": {"cell": {"a": 8.558, "c": 5.848}, "sites": [["Zr", "2c", "1/3", "2/3", 0], ["Zr", "2d", "1/3", "2/3", 0.5], ["Zr", "6k", 0.2574, 0, 0.2629], ["Ge", "1a", 0, 0, 0], ["Sb", "6k", 0.3894, 0, 0.7507]], "relaxed_in": "r²SCAN", "starting_structure": "a guess, made by putting other elements into another crystal's structure, and relaxing or resizing it with learned potentials"}, "values": {"filled_shells": {"Zr 4d": {"electrons_per_atom": 3.3, "centre_eV": -2.18, "lower_mark_eV": -6.1, "upper_mark_eV": -0.5}, "Ge 4s": {"electrons_per_atom": 1.3, "centre_eV": -9.01, "lower_mark_eV": -9.6, "upper_mark_eV": -7.1}, "Ge 4p": {"electrons_per_atom": 3.0, "centre_eV": -2.79, "lower_mark_eV": -5.1, "upper_mark_eV": -1.3}, "Sb 5s": {"electrons_per_atom": 1.5, "centre_eV": -10.5, "lower_mark_eV": -11.3, "upper_mark_eV": -8.2}, "Sb 5p": {"electrons_per_atom": 3.5, "centre_eV": -3.91, "lower_mark_eV": -5.5, "upper_mark_eV": -2.3}}, "states_at_the_fermi_level_per_eV_per_atom": 0.59, "mean_states_per_eV_per_atom_in_ranges_from_the_fermi_level": {"−1.5 to 0 eV": 0.64, "−0.3 to 0 eV": 0.49, "0 to 0.3 eV": 0.54, "0 to 1.5 eV": 0.65}, "shares_at_the_fermi_level_percent": {"Zr 4d": 86, "Sb 5p": 6, "Sb 5s": 1, "the rest": 7}, "states_at_the_fermi_level_per_eV_per_atom_of_its_element": {"Zr 4d": 0.86, "Ge 4s": 0.012, "Ge 4p": 0.045, "Sb 5s": 0.009, "Sb 5p": 0.092}}, "ground_state": {"method": "r²SCAN", "program": "our DFT code", "energy_above_hull_meV_per_atom": 0, "magnetic_order": "none"}, "notes_on_the_results": {"notes": ["Within 1.5 eV of the Fermi level the density of states, per eV and atom and averaged over about 0.1 eV, is highest (1.10) at +1.40 eV. Within 1.5 eV of the Fermi level it is lowest (0.45) at −0.20 eV."]}, "run_times": {"this_property": ["Our DFT code, r²SCAN single point with density of states (17 atoms, 150 k-points, 891-point k-mesh for the density of states): 33 s on 16 vCPUs (AMD EPYC)."]}}